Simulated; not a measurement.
{"material": "P6₃/mmc CuAlO₂(10-10) on F-43m ZnSe(100)", "family": "junctions of semiconductors and insulators", "design": {"substrate": "ZnSe", "film": "CuAlO2 P6_3/mmc", "fit": 1}, "method": "One abrupt interface between two stoichiometric slabs in vacuum, at 0 K, with the film strained to the substrate. Indices are on the axes of each space group's standard setting. Each crystal was relaxed beforehand in r²SCAN+rVV10 in VASP. The learned potential PET-MAD ranked its faces and endings, and with D3 chose the arrangement, and but for magnetic metals and some other magnets set the film's thinning and inner displacements and each slab's far face, which DFT holds as they are. r²SCAN+rVV10 in our DFT code (PAW, 480 eV, dipole correction) relaxed up to 6 Å on each side of the interface, and the same atoms of each slab alone, for up to three pairs of endings. The values are those of the pair with the highest work of separation less the cost of its two cuts, which is the potential's less what the bare slabs gain in DFT. Band edges are those of the unstrained bulk crystals in HSE06, plus any spin–orbit shift from r²SCAN in VASP, lined up by the atoms' potentials in each slab's middle, and followed to the interface along any field there.", "check_against_measurements": {"summary": "The valence offsets were compared with published measurements on 103 pairs, whatever face was measured, and the conduction offsets on 40, many of them derived from measured gaps. They were 0.91 and 0.93 eV off (root mean square). Half of the valence offsets were within 0.38 eV, but 19 missed by over 1 eV, and the worst by 3.9 eV. Sorted afterwards, those with a face that is said to be made neutral by a partly filled plane, or with a warning of a field, did no better than predicting no change, and those with a gap of over 6 eV were about 1.2 eV off. The work and the dipole are unchecked. About a fifth of the library was added after this comparison: most of its magnets, ordered alloys and semimetals, every crystal of over 24 atoms, and those with Pr, Nd or a noble gas.", "properties": {"valence offset": {"bar": "missed, with a mean error in a change of 0.92 eV, against a bar of 0.35 and 1.76 for predicting no change", "least_change_taken_as_resolved": "0.95 eV"}, "conduction offset": {"bar": "missed, with a mean error in a change of 0.70 eV, against a bar of 0.35 and 1.42 for predicting no change", "least_change_taken_as_resolved": "0.95 eV"}}}, "known_limit": "Our DFT code often warns that a k-mesh, which is shifted off Γ, lacks the crystal's symmetry. For 107 bulk crystals with that warning, the HSE06 gaps were within 0.1 eV of VASP's. Its effect on the slabs is untested.", "warnings": ["Nothing tests how far the two crystals would react in time, or whether this interface could be grown. Other faces, endings or oxygen contents can give very different values."], "caution": "Some of these results are doubtful; see the notes after them.", "substrate": {"formula": "ZnSe", "space_group": "F-43m", "lattice_lengths_A": [5.645, 5.645, 5.645], "face": "(100)", "cells_in_the_ending": 2, "outer_planes_before_relaxing": "Zn, Se₂ at 1.4 Å, Zn₂ at 2.8 Å", "on_the_relaxed_bare_face": "each element's outermost atom lies at a depth of 0.0 Å for Zn and 0.1 Å for Se", "hse06_gap_eV": 2.34, "r2scan_rvv10_gap_without_spin_orbit_coupling_eV": 1.87, "spin_orbit_coupling_included": true, "bare_ionisation_energy_eV": 5.85, "bare_electron_affinity_eV": 3.51}, "film": {"formula": "CuAlO2", "space_group": "P6_3/mmc", "lattice_lengths_A": [2.834, 2.834, 11.297], "face": "(10-10)", "cells_in_the_ending": 1, "outer_planes_before_relaxing": "CuO₂, Al₂ at 0.8 Å, CuO₂ at 1.6 Å, CuO₂ at 2.5 Å", "on_the_relaxed_bare_face": "each element's outermost atom lies at a depth of 0.0 Å for Cu, 0.0 Å for O and 0.8 Å for Al", "note": "The lattice lengths are the unstrained crystal's, and the bare levels the strained film's.", "hse06_gap_eV": 3.5, "r2scan_rvv10_gap_without_spin_orbit_coupling_eV": 2.26, "spin_orbit_coupling_included": true, "bare_ionisation_energy_eV": 6.2, "bare_electron_affinity_eV": 2.7}, "fit": "2 cells of CuAlO₂(10-10) on 4 of ZnSe(100), with [1-210] along [001], in 63.7 Å² and 184 atoms; the film is strained by −0.1% and −0.4% in the plane and +0.1% along its normal", "values": {"valence_offset_eV": -1.29, "conduction_offset_eV": -0.13, "work_of_separation_J_per_m2": 0.53, "shortest_distance_across_A": 2.1, "interface_dipole_eV": -0.94, "alignment": "between types I and II, as the two conduction edges are nearly level"}, "standard_errors": {}, "definitions": {"valence_offset_eV": "The film's valence edge less the substrate's.", "conduction_offset_eV": "The film's conduction edge less the substrate's.", "work_of_separation_J_per_m2": "The energy to part the interface into two relaxed slabs, with the film still strained.", "shortest_distance_across_A": "The shortest distance between an atom of the substrate and one of the film.", "interface_dipole_eV": "How far joining raises the film's levels against the substrate's, from where a common vacuum level puts them."}, "search": ["the learned potential PET-MAD, with D3's dispersion, relaxed 32 placings of 2 pairs of endings, and has a work of separation of 0.53 J/m² for this one", "ZnSe(100) is made neutral by a partly filled outer plane, and ends, before relaxing and in 2 cells of its face, in Zn, Se₂ at 1.4 Å, Zn₂ at 2.8 Å", "CuAlO₂ ends, before relaxing and in one cell of its face, in CuO₂, Al₂ at 0.8 Å, CuO₂ at 1.6 Å, CuO₂ at 2.5 Å"], "other_endings": ["in the same DFT with ZnSe ending in Se, Zn₂ at 1.4 Å, Se₂ at 2.8 Å, which ranks 0.30 J/m² behind: valence offset +0.05 eV, conduction offset +1.22 eV, dipole −0.98 eV and work of separation 0.52 J/m², with a bare ionisation energy of 7.24 eV for ZnSe and O–Zn nearest across (its joined cell's furthest atom, of Se, moved 1.40 Å; less sure, for a rearranged joined cell)"], "bonding": "shortest distance across 2.10 Å (O–Zn, the film's atom first); contacts within 1.17 times their covalent radii and 0.7 Å of both atoms' shortest: O–Zn 3.1 per nm² at 2.10 Å", "structure": {"cell_A": [[3.991, 3.991, 0.0], [-7.983, 7.983, 0.0], [0.0, 0.0, 51.84]], "symbols": "Zn Se Se Zn Zn Se Se Zn Zn Se Se Zn Zn Se Se Zn Zn Se Se Zn Zn Se Se Zn Zn Se Se Zn Zn Se Se Zn Zn Se Se Zn Zn Se Se Zn Zn Se Se Zn Zn Se Se Zn Zn Se Se Zn Zn Se Se Zn Cu O O Al Al Cu O O Cu O O Al Al Cu O O Cu O O Al Al Cu O O Cu O O Al Al Cu O O Cu O O Al Al Cu O O Cu O O Al Al Cu O O Cu O O Al Al Cu O O Cu O O Al Al Cu O O Cu O O Al Al Cu O O Cu O O Al Al Cu O O Cu O O Al Al Cu O O Cu O O Al Al Cu O O Cu O O Al Al Cu O O Cu O O Al Al Cu O O Cu O O Al Al Cu O O Cu O O Al Al Cu O O", "substrate_atoms": 56, "positions_from_the_learned_potential_A": [[1.99, 2.0, 6.63], [-0.25, 2.0, 6.76], [0.24, 5.99, 6.75], [-0.0, 7.98, 8.22], [-0.0, 3.99, 8.22], [1.99, 3.98, 9.65], [-2.0, 4.0, 9.65], [2.0, 2.0, 11.06], [2.0, 5.99, 11.06], [-0.0, 2.0, 12.47], [-0.0, 5.99, 12.47], [-3.99, 3.99, 13.88], [0.0, 3.99, 13.88], [2.0, 3.99, 15.29], [-2.0, 3.99, 15.29], [-2.0, 5.99, 16.7], [-2.0, 2.0, 16.7], [0.0, 2.0, 18.11], [0.0, 5.99, 18.11], [-3.99, 3.99, 19.57], [-0.07, 4.0, 19.52], [1.95, 4.07, 20.83], [-2.01, 4.03, 21.03], [-1.99, 5.98, 22.58], [1.96, 5.99, 22.39], [0.11, 1.67, 23.54], [0.06, 6.1, 24.01], [0.3, 3.82, 24.27], [-2.0, 5.99, 6.63], [-4.24, 5.99, 6.76], [-3.75, 9.98, 6.75], [3.99, 3.99, 8.22], [-4.0, 7.98, 8.22], [-2.0, 7.97, 9.65], [-5.99, 7.99, 9.65], [-2.0, 5.99, 11.06], [-2.0, 9.98, 11.06], [-3.99, 5.99, 12.47], [-3.99, 9.98, 12.47], [0.0, 0.0, 13.88], [-3.99, 7.98, 13.88], [-2.0, 7.98, 15.29], [-5.99, 7.98, 15.29], [2.0, 2.0, 16.7], [-5.99, 5.99, 16.7], [-3.99, 5.99, 18.11], [-3.99, 9.98, 18.11], [-7.98, 7.98, 19.51], [-3.9, 7.98, 19.52], [-1.97, 7.94, 21.03], [-5.93, 7.9, 20.84], [-5.98, 9.98, 22.06], [-5.94, 5.98, 22.4], [-4.04, 5.87, 24.01], [-4.09, 10.3, 23.54], [-4.27, 8.15, 24.28], [-2.98, 4.98, 45.21], [-4.3, 6.29, 45.18], [-1.67, 3.67, 45.18], [-3.84, 7.83, 44.36], [-0.14, 4.13, 44.36], [-4.98, 10.97, 43.54], [-3.65, 9.64, 43.64], [1.68, 4.31, 43.65], [-1.98, 5.98, 42.67], [-3.3, 7.29, 42.67], [-0.67, 4.67, 42.67], [-4.99, 6.99, 41.91], [-0.97, 2.97, 41.91], [-5.97, 9.97, 41.1], [-4.67, 8.66, 41.09], [0.7, 3.29, 41.1], [-2.98, 4.98, 40.26], [-4.3, 6.3, 40.26], [-1.66, 3.66, 40.26], [-3.98, 7.97, 39.44], [0.01, 3.98, 39.44], [-4.98, 10.97, 38.63], [-3.66, 9.66, 38.62], [1.69, 4.29, 38.63], [-1.98, 5.98, 37.81], [-3.3, 7.29, 37.81], [-0.67, 4.67, 37.81], [-4.98, 6.98, 36.99], [-0.99, 2.98, 36.99], [-5.97, 9.97, 36.17], [-4.66, 8.66, 36.17], [0.69, 3.3, 36.17], [-2.98, 4.98, 35.35], [-4.3, 6.29, 35.35], [-1.67, 3.67, 35.35], [-3.98, 7.97, 34.53], [0.01, 3.98, 34.53], [-4.98, 10.97, 33.71], [-3.66, 9.66, 33.71], [1.69, 4.29, 33.71], [-1.98, 5.98, 32.89], [-3.3, 7.29, 32.89], [-0.67, 4.67, 32.89], [-4.98, 6.98, 32.07], [-0.99, 2.98, 32.07], [-5.97, 9.97, 31.25], [-4.66, 8.65, 31.25], [0.69, 3.31, 31.25], [-2.98, 4.98, 30.41], [-4.29, 6.28, 30.42], [-1.67, 3.67, 30.42], [-3.97, 7.95, 29.61], [0.0, 4.0, 29.61], [-4.98, 10.97, 28.82], [-3.68, 9.65, 28.83], [1.69, 4.3, 28.82], [-1.98, 5.98, 27.95], [-3.31, 7.3, 27.87], [-0.66, 4.65, 27.87], [-5.09, 7.04, 27.16], [-0.87, 2.85, 27.18], [-5.98, 9.97, 26.24], [-4.64, 8.6, 26.29], [0.67, 3.36, 26.29], [-0.99, 6.98, 45.21], [-2.3, 8.29, 45.18], [0.33, 5.66, 45.18], [-1.84, 9.82, 44.36], [-2.13, 2.13, 44.36], [-6.97, 8.97, 43.54], [-5.65, 7.65, 43.64], [-0.32, 2.31, 43.65], [-3.98, 3.98, 42.67], [-5.29, 5.29, 42.67], [-2.67, 2.67, 42.67], [-3.0, 8.99, 41.91], [1.02, 4.96, 41.91], [-7.97, 7.98, 41.1], [-6.67, 6.67, 41.09], [-1.29, 1.3, 41.1], [-0.98, 6.98, 40.26], [-2.31, 8.29, 40.26], [0.33, 5.66, 40.26], [-5.98, 5.98, 39.44], [-1.98, 1.99, 39.44], [-6.97, 8.97, 38.63], [-5.66, 7.66, 38.62], [-0.31, 2.3, 38.63], [-3.98, 3.98, 37.81], [-1.3, 9.28, 37.81], [-2.66, 2.67, 37.81], [-2.98, 8.97, 36.99], [1.01, 4.98, 36.99], [-7.97, 7.97, 36.17], [-6.66, 6.66, 36.17], [2.69, 5.29, 36.17], [-0.99, 6.98, 35.35], [-2.3, 8.28, 35.35], [0.33, 5.67, 35.35], [-5.98, 5.98, 34.53], [-1.98, 1.99, 34.53], [-6.97, 8.97, 33.71], [-5.66, 7.66, 33.71], [-0.31, 2.3, 33.71], [-3.98, 3.98, 32.89], [-1.3, 9.28, 32.89], [-2.66, 2.67, 32.89], [-2.98, 8.97, 32.07], [1.01, 4.98, 32.07], [-7.97, 7.98, 31.25], [-6.65, 6.65, 31.25], [-1.31, 1.31, 31.25], [-0.99, 6.97, 30.41], [-2.3, 8.28, 30.42], [0.32, 5.67, 30.42], [-1.98, 9.95, 29.62], [-2.0, 2.0, 29.62], [-6.97, 8.97, 28.82], [-5.66, 7.65, 28.82], [-0.29, 2.3, 28.83], [0.01, 7.97, 27.97], [-1.32, 9.28, 27.9], [-2.65, 2.68, 27.9], [-3.1, 9.1, 27.18], [1.12, 4.91, 27.16], [-3.98, 11.96, 26.17], [-2.66, 10.63, 26.36], [-1.32, 1.32, 26.36]], "relaxed_positions_A": [[1.99, 2.0, 6.63], [-0.25, 2.0, 6.76], [0.24, 5.99, 6.75], [-0.0, 7.98, 8.22], [-0.0, 3.99, 8.22], [1.99, 3.98, 9.65], [-2.0, 4.0, 9.65], [2.0, 2.0, 11.06], [2.0, 5.99, 11.06], [0.0, 2.0, 12.47], [0.0, 5.99, 12.47], [-3.99, 3.99, 13.88], [0.0, 3.99, 13.88], [2.0, 3.99, 15.29], [-2.0, 3.99, 15.29], [-2.0, 5.99, 16.7], [-2.0, 2.0, 16.7], [0.0, 2.0, 18.11], [0.0, 5.99, 18.11], [-3.99, 3.99, 19.56], [-0.08, 4.0, 19.51], [1.94, 4.07, 20.83], [-2.02, 4.03, 21.03], [-1.99, 5.98, 22.56], [1.96, 5.98, 22.38], [0.1, 1.66, 23.55], [0.05, 6.1, 24.02], [0.3, 3.82, 24.28], [-2.0, 5.99, 6.63], [-4.24, 5.99, 6.76], [-3.75, 9.98, 6.75], [3.99, 3.99, 8.22], [-4.0, 7.98, 8.22], [-2.0, 7.97, 9.65], [-5.99, 7.99, 9.65], [-2.0, 5.99, 11.06], [-2.0, 9.98, 11.06], [-3.99, 5.99, 12.47], [-3.99, 9.98, 12.47], [0.0, 0.0, 13.88], [-3.99, 7.98, 13.88], [-2.0, 7.98, 15.29], [-5.99, 7.98, 15.29], [2.0, 2.0, 16.7], [-5.99, 5.99, 16.7], [-3.99, 5.99, 18.11], [-3.99, 9.98, 18.11], [-7.98, 7.98, 19.51], [-3.9, 7.98, 19.51], [-1.97, 7.94, 21.03], [-5.93, 7.9, 20.83], [-5.98, 9.98, 22.06], [-5.95, 5.99, 22.38], [-4.04, 5.87, 24.02], [-4.09, 10.31, 23.55], [-4.28, 8.15, 24.28], [-2.98, 4.98, 45.2], [-4.3, 6.29, 45.17], [-1.67, 3.67, 45.17], [-3.84, 7.83, 44.35], [-0.14, 4.13, 44.35], [-4.98, 10.97, 43.54], [-3.66, 9.64, 43.64], [1.68, 4.31, 43.64], [-1.98, 5.98, 42.66], [-3.3, 7.29, 42.66], [-0.67, 4.67, 42.66], [-5.0, 6.99, 41.9], [-0.97, 2.97, 41.9], [-5.97, 9.97, 41.1], [-4.67, 8.66, 41.09], [0.7, 3.29, 41.09], [-2.98, 4.98, 40.26], [-4.3, 6.3, 40.25], [-1.66, 3.66, 40.25], [-3.98, 7.97, 39.44], [0.01, 3.98, 39.44], [-4.98, 10.97, 38.62], [-3.66, 9.66, 38.62], [1.69, 4.29, 38.62], [-1.98, 5.98, 37.8], [-3.3, 7.29, 37.8], [-0.67, 4.67, 37.8], [-4.98, 6.98, 36.98], [-0.99, 2.98, 36.98], [-5.98, 9.97, 36.16], [-4.66, 8.66, 36.16], [0.69, 3.3, 36.16], [-2.98, 4.98, 35.34], [-4.3, 6.29, 35.34], [-1.67, 3.67, 35.34], [-3.98, 7.97, 34.52], [0.01, 3.98, 34.52], [-4.98, 10.97, 33.7], [-3.66, 9.66, 33.7], [1.69, 4.29, 33.7], [-1.98, 5.98, 32.89], [-3.3, 7.29, 32.89], [-0.67, 4.67, 32.89], [-4.98, 6.98, 32.07], [-0.99, 2.98, 32.07], [-5.98, 9.97, 31.24], [-4.66, 8.65, 31.25], [0.69, 3.31, 31.25], [-2.98, 4.98, 30.41], [-4.29, 6.28, 30.42], [-1.67, 3.67, 30.42], [-3.97, 7.95, 29.61], [0.0, 4.0, 29.61], [-4.99, 10.97, 28.81], [-3.68, 9.65, 28.84], [1.68, 4.3, 28.82], [-1.98, 5.98, 27.97], [-3.3, 7.3, 27.88], [-0.67, 4.66, 27.88], [-5.09, 7.04, 27.16], [-0.87, 2.85, 27.18], [-5.98, 9.97, 26.26], [-4.64, 8.6, 26.3], [0.67, 3.36, 26.3], [-0.99, 6.98, 45.2], [-2.3, 8.29, 45.17], [0.33, 5.66, 45.17], [-1.84, 9.82, 44.35], [-2.13, 2.13, 44.35], [-6.97, 8.97, 43.54], [-5.65, 7.65, 43.64], [-0.32, 2.31, 43.64], [-3.98, 3.98, 42.66], [-5.29, 5.29, 42.66], [-2.67, 2.67, 42.66], [-3.0, 8.99, 41.9], [1.02, 4.96, 41.9], [-7.97, 7.98, 41.1], [-6.67, 6.67, 41.09], [-1.29, 1.3, 41.09], [-0.99, 6.98, 40.26], [-2.31, 8.3, 40.25], [0.33, 5.66, 40.25], [-5.98, 5.98, 39.44], [-1.99, 1.99, 39.44], [-6.97, 8.97, 38.62], [-5.66, 7.66, 38.62], [-0.31, 2.3, 38.62], [-3.98, 3.98, 37.8], [-1.3, 9.28, 37.8], [-2.66, 2.67, 37.8], [-2.98, 8.97, 36.98], [1.01, 4.98, 36.98], [-7.97, 7.98, 36.16], [-6.66, 6.67, 36.16], [2.69, 5.29, 36.16], [-0.99, 6.98, 35.34], [-2.3, 8.28, 35.34], [0.33, 5.67, 35.34], [-5.98, 5.98, 34.52], [-1.99, 1.99, 34.52], [-6.97, 8.97, 33.7], [-5.66, 7.66, 33.7], [-0.31, 2.3, 33.7], [-3.98, 3.98, 32.89], [-1.3, 9.28, 32.89], [-2.66, 2.67, 32.89], [-2.98, 8.97, 32.07], [1.01, 4.98, 32.07], [-7.97, 7.97, 31.24], [-6.65, 6.65, 31.24], [-1.31, 1.31, 31.25], [-0.99, 6.98, 30.41], [-2.3, 8.28, 30.42], [0.32, 5.67, 30.42], [-1.97, 9.95, 29.61], [-2.0, 2.0, 29.61], [-6.97, 8.96, 28.81], [-5.65, 7.65, 28.82], [-0.29, 2.3, 28.84], [0.01, 7.97, 27.99], [-1.31, 9.28, 27.9], [-2.66, 2.68, 27.91], [-3.1, 9.1, 27.18], [1.12, 4.91, 27.16], [-3.98, 11.97, 26.23], [-2.66, 10.64, 26.38], [-1.31, 1.32, 26.38]], "largest_force_eV_per_A": 0.038}, "notes_on_the_results": {"warnings": ["ZnSe's bare levels, and so the dipole, are those of its partly filled plane, and may be far from a real surface's. So may the line-up, where the crystals hardly bond.", "Alone, the slab of ZnSe has rearranged, moving an atom of Zn by 1.2 Å, much as in the joined cell. Its bare levels are that slab's, and the work is measured against it."]}, "run_times": ["structure search with the learned potential PET-MAD and D3 (184 atoms): 389 s on 16 vCPUs (Intel Xeon).", "r²SCAN+rVV10 potentials and edges of a bulk crystal in our DFT code, 2 runs (2 to 8 atoms): 5 to 6 s each on 16 vCPUs (Intel Xeon).", "HSE06 band edges of a bulk crystal in our DFT code, 2 runs (2 to 8 atoms): 6 to 10 s each on 16 vCPUs (AMD EPYC, Intel Xeon).", "r²SCAN+rVV10 relaxation of a slab in our DFT code, 5 runs (56 to 184 atoms): 69 to 895 s each on 16 vCPUs (Intel Xeon).", "r²SCAN+rVV10 single point of a slab in our DFT code, 5 runs (56 to 184 atoms): 72 to 373 s each on 16 vCPUs (Intel Xeon)."]}